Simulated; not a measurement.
{"reaction": "TaI5 + GeH3 → TaI4 + GeH3I", "what": "Abstraction in the gas: GeH3 takes I from Ta.", "about": "One reaction of two uncharged molecules in the gas. The first is a precursor for atomic layer or chemical vapour deposition, a fragment of one or the product of its earlier exchanges, and the other a co-reactant, etchant, by-product or radical that it may meet. Such reactions run where doses overlap, and are only analogues of those on a surface. The reaction was listed by rule, so the same pair may react faster in another way, and its molecules may never have been made. Each is taken as a monomer, though some, such as BH3 and many of Al's, dimerise. Formulas show which atoms are joined, and no multiple bonds.", "method": {"program": "PySCF 2.15.1, in Gaussian basis sets with density fitting. Elements beyond Kr have scalar-relativistic core potentials, and lighter ones no relativity.", "search": "The learned potential OrbMol-v2 searched each molecule's shapes, conformers and spins. It sought the path from random guesses with the bonds half made, and by drawing the free molecules together, and followed each saddle down on both sides. Isomers of one complex are taken to interconvert freely.", "structures": "The lowest few forms of each molecule and the lowest path's saddles were relaxed in ωB97X-D3(BJ), in def2-TZVP with def2-SVP on C and H. So were that path's intermediates, and the reactants' complex and the deepest one where the potential binds them by over 34 kJ/mol, in one whole spin. That functional also gave the harmonic vibrations (by finite differences), the dipoles, the Mayer bond orders and the Hirshfeld charges, whose free atoms are spherical, spin-restricted Hartree–Fock ones.", "energies": "Single points on those structures in def2-TZVPD, with no counterpoise correction. ωB97M-V is the main method, and each molecule has the spin that is lowest in it. Open shells are unrestricted, and so is a singlet saddle, pair's complex or molecule with a partly filled d shell, where ωB97X-D3(BJ) finds that lower. Those states were tested for stability only in that functional, from which the others start. The d⁰ molecules of Cr, Ru and Os were tested too, unless a doubt says otherwise, but are taken as open shells only where all four functionals prefer that by 8 kJ/mol or more, since exact exchange favours it. Other singlet molecules are restricted and untested. r²SCAN has no exact exchange, and usually puts barriers too low. Spin–orbit coupling is left out, but for the levels of free O, OH and halogen atoms, which are from separate first-order PBE0 runs in our DFT code.", "CCSD(T)": "On restricted Hartree–Fock orbitals with a frozen core, in def2-TZVPP, plus MP2's change on going to def2-QZVPP. It isn't extrapolated to a complete basis. Transition metals' outer s and p shells, and the d shells of Ga to Br and In to I, are correlated in these valence bases with no counterpoise correction, which overbinds their saddles and complexes (by up to 26 kJ/mol, or 39%, in a few tests in MP2).", "thermal_terms": "Ideal gases at 1 bar, of rigid rotors with unscaled harmonic vibrations, each in one conformer. The entropy of modes under about 100 cm⁻¹ is damped by Grimme's formula. All the methods share these terms.", "rates": "Transition-state theory from the free reactants over each saddle, with Eckart's tunnelling. That is in series with their meeting, as hard spheres 5 Å across, and with the products' parting, by detailed balance with such a meeting (or for a single product, with its falling apart at kT/h). They're forward rates, in the limit of high pressure, with any complex in a steady state. An error of 10 kJ/mol changes one eightfold at 300 °C. The shared entropies' error can be tenfold too, and isn't in the spread."}, "known_errors": ["Against measurements on small molecules, ωB97M-V missed three of our five marks. Its reaction enthalpies are off by 7 kJ/mol on average (8%) in 27 cases with no transition metal, which passed, and by 20 (24%) in 14 with one, which missed. Its 16 rates of abstraction are off threefold on average, which passed. Its 12 other rates are off twentyfold, and their changes between like cases by 106%, which missed. The worst are its only two of transition metals: Ti(NMe2)4 with NH3 is ten million times too slow, for no known reason, and Fe(CO)4 with H2, which changes spin, 20,000 times too fast. Its 20 activation energies are off by 7 kJ/mol (42%), which missed. In that order CCSD(T), which lacks that Ti case, is off by 6%, 16%, elevenfold, eightfold and 21%. Four more cases have no calculated rate. Nearly all the rates are of silanes and germanes, and none is of Mo, W, Ru, Rh or Ir, nor of an exchange between centres, a silylation, an addition to an oxo or a transfer of O.", "In 47 random cases with a rate, most of them small, a separate search from other random starts gave one over ten times higher in 1 (2%), by 300,000 times, and over ten times lower in 2.", "DFT refines only the potential's lowest saddle for a stage, unless that fails. "], "molecules": {"TaI5": {"spin": "singlet", "reacting_bonds": ["Ta–I 2.61 Å, order 1.26"], "charges_e": ["Ta +0.34"], "dipole_D": 0.01, "symmetry_number": 6}, "GeH3": {"spin": "doublet", "dipole_D": 0.02, "symmetry_number": 3}, "TaI4": {"spin": "doublet", "charges_e": ["Ta +0.28"], "dipole_D": 0.01, "symmetry_number": 12}, "GeH3I": {"spin": "singlet", "reacting_bonds": ["Ge–I 2.49 Å, order 1.04"], "charges_e": ["Ge +0.27"], "dipole_D": 1.6, "symmetry_number": 3}}, "reaction_enthalpy_at_298_K_kJ_mol": {"ωB97M-V": -124.1, "PW6B95-D3(BJ)": -97.7, "PBE0-D3(BJ)": -102.7, "r²SCAN-D4": -96.5, "CCSD(T)": -98.9, "range": "27.6 kJ/mol, 27% of their mean size", "signs": "agree"}, "of_which_zero_point_kJ_mol": 7.9, "reaction_entropy_at_298_K_J_mol_K": 12.0, "ωB97M-V_reaction_free_energy_at_1_bar_kJ_mol": {"100 °C": -128.8, "200 °C": -130.2, "300 °C": -131.6, "400 °C": -133.0}, "paths": [{"whole_spin": "doublet", "tries": 80, "path": "The lowest found. A lower one may exist.", "stages": [{"no_barrier": "On the potential the free reactants can fall together into the products' complex with no barrier. ωB97X-D3(BJ) single points at 14 places on that approach, from -7 to -158 kJ/mol over those molecules in their lowest spins, show none over 4 kJ/mol, though one between two of them wouldn't show, and that functional and basis tend to bind more than ωB97M-V does."}], "lowest_complexes_found": [{"what": "the products' complex", "enthalpy_over_the_free_reactants_at_298_K_kJ_mol": {"ωB97M-V": -143.0, "PW6B95-D3(BJ)": -124.3, "PBE0-D3(BJ)": -124.6, "r²SCAN-D4": -99.4, "range": "43.6 kJ/mol, 35% of their mean size", "signs": "agree"}, "entropy_at_298_K_J_mol_K": -137.3, "parting": ["Ta–I 2.91 Å, order 0.48"], "forming": ["Ge–I 2.52 Å, order 0.92"], "charge_on_the_first_reactants_atoms_e": -0.16, "spin_on_them": 0.99}, {"what": "the reactants' complex", "enthalpy_over_the_free_reactants_at_298_K_kJ_mol": {"ωB97M-V": -25.5, "PW6B95-D3(BJ)": -36.9, "PBE0-D3(BJ)": -31.2, "r²SCAN-D4": -20.1, "range": "16.8 kJ/mol, 59% of their mean size", "signs": "agree"}, "entropy_at_298_K_J_mol_K": -148.6, "parting": ["Ta–I 2.68 Å, order 1.14"], "forming": ["Ge–I 3.47 Å, order 0.09"], "other_bonds_between_the_two": ["Ta–Ge 3.41 Å, order 0.19", "Ta–H 2.09 Å, order 0.24"], "charge_on_the_first_reactants_atoms_e": -0.08, "spin_on_them": 0.13}]}], "rates": {"no_saddle": "The methods enter only by the reaction's free energy, so their agreement says nothing of the rate's error.", "°C": [100, 200, 300, 400], "log10_rate_constant_cm3_per_molecule_and_s": {"hard spheres": [-9.6, -9.5, -9.5, -9.4]}, "ωB97M-V_log10_chance_per_collision": [0.0, 0.0, 0.0, 0.0], "ωB97M-V_limited_at_300_°C_by": "the reactants' meeting, so this is only a ceiling, and the need to line up can make the real rate far lower"}, "doubts": ["An open 5d shell has strong spin–orbit coupling, which is left out, and can move these energies by tens of kJ/mol."], "run_times": ["search over shapes, conformers and spins, with the learned potential OrbMol-v2, 4 runs (4 to 6 atoms): 11 to 20 s each on 4 vCPUs (AMD EPYC, Intel Xeon).", "ωB97X-D3(BJ) relaxations and vibrations, and single points in four functionals, in PySCF (6 atoms): 1,069 s on 8 vCPUs (AMD EPYC).", "ωB97X-D3(BJ) relaxations and vibrations, and single points in four functionals, in PySCF, 2 runs (4 to 5 atoms): 32 to 99 s each on 4 vCPUs (AMD EPYC).", "ωB97X-D3(BJ) relaxations and vibrations, and single points in four functionals, in PySCF (5 atoms): 1,364 s on 16 vCPUs (AMD EPYC).", "search for a reaction's path, with the learned potential OrbMol-v2 (10 atoms): 164 s on 16 vCPUs (AMD EPYC).", "ωB97X-D3(BJ) single points along a path, in PySCF (10 atoms): 3,162 s on 16 vCPUs (AMD EPYC).", "ωB97X-D3(BJ) relaxation of a complex, its vibrations, and single points in four functionals, in PySCF, 2 runs (10 atoms): 2,571 to 4,251 s each on 16 vCPUs (AMD EPYC).", "CCSD(T) in a triple-zeta basis, and MP2 in that and a quadruple-zeta one, in PySCF, 2 runs (5 to 6 atoms): 3,998 to 8,432 s each on 32 vCPUs (AMD EPYC).", "CCSD(T) in a triple-zeta basis, and MP2 in that and a quadruple-zeta one, in PySCF, 2 runs (4 to 5 atoms): 60 to 65 s each on 4 vCPUs (AMD EPYC)."]}